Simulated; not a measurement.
{"material": "Pnnm InS(010) on R-3m KPrTe₂(0001)", "family": "junctions of semiconductors and insulators", "design": {"substrate": "KPrTe2", "film": "InS", "fit": 1}, "method": "One abrupt interface between two stoichiometric slabs in vacuum, at 0 K, with the film strained to the substrate. Indices are on the axes of each space group's standard setting. Each crystal was relaxed beforehand in r²SCAN+rVV10 in VASP. The learned potential PET-MAD ranked its faces and endings, and with D3 chose the arrangement, and but for magnetic metals and some other magnets set the film's thinning and inner displacements and each slab's far face, which DFT holds as they are. r²SCAN+rVV10 in our DFT code (PAW, 480 eV, dipole correction) relaxed up to 6 Å on each side of the interface, and the same atoms of each slab alone, for up to three pairs of endings. The values are those of the pair with the highest work of separation less the cost of its two cuts, which is the potential's less what the bare slabs gain in DFT. Band edges are those of the unstrained bulk crystals in HSE06, plus any spin–orbit shift from r²SCAN in VASP, lined up by the atoms' potentials in each slab's middle, and followed to the interface along any field there.", "check_against_measurements": {"summary": "The valence offsets were compared with published measurements on 103 pairs, whatever face was measured, and the conduction offsets on 40, many of them derived from measured gaps. They were 0.91 and 0.93 eV off (root mean square). Half of the valence offsets were within 0.38 eV, but 19 missed by over 1 eV, and the worst by 3.9 eV. Sorted afterwards, those with a face that is said to be made neutral by a partly filled plane, or with a warning of a field, did no better than predicting no change, and those with a gap of over 6 eV were about 1.2 eV off. The work and the dipole are unchecked. About a fifth of the library was added after this comparison: most of its magnets, ordered alloys and semimetals, every crystal of over 24 atoms, and those with Pr, Nd or a noble gas.", "properties": {"valence offset": {"bar": "missed, with a mean error in a change of 0.92 eV, against a bar of 0.35 and 1.76 for predicting no change", "least_change_taken_as_resolved": "0.95 eV"}, "conduction offset": {"bar": "missed, with a mean error in a change of 0.70 eV, against a bar of 0.35 and 1.42 for predicting no change", "least_change_taken_as_resolved": "0.95 eV"}}}, "warnings": ["The 4f electrons of Pr are held in the core, as for a trivalent atom, by pslibrary's PAW files with an added f projector that was set by agreement with VASP.", "In real KPrTe₂, 4f levels can lie inside this gap, which may then be narrower, and neither code has them.", "Nothing tests how far the two crystals would react in time, or whether this interface could be grown. Other faces, endings or oxygen contents can give very different values."], "caution": "Some of these results are doubtful; see the notes after them.", "substrate": {"formula": "KPrTe2", "space_group": "R-3m", "lattice_lengths_A": [4.626, 4.626, 24.361], "face": "(0001)", "cells_in_the_ending": 2, "outer_planes_before_relaxing": "K, Te₂ at 2.3 Å", "on_the_relaxed_bare_face": "each element's outermost atom lies at a depth of 0.0 Å for K, 1.9 Å for Te and 3.7 Å for Pr", "hse06_gap_eV": 1.6, "r2scan_rvv10_gap_without_spin_orbit_coupling_eV": 1.53, "spin_orbit_coupling_included": true, "bare_ionisation_energy_eV": 2.29, "bare_electron_affinity_eV": 0.69}, "film": {"formula": "InS", "space_group": "Pnnm", "lattice_lengths_A": [4.488, 10.7, 3.954], "face": "(010)", "cells_in_the_ending": 1, "outer_planes_before_relaxing": "S, In at 0.4 Å, In at 2.9 Å", "on_the_relaxed_bare_face": "each element's outermost atom lies at a depth of 0.0 Å for S and 1.0 Å for In", "note": "The lattice lengths are the unstrained crystal's, and the bare levels the strained film's.", "hse06_gap_eV": 1.89, "r2scan_rvv10_gap_without_spin_orbit_coupling_eV": 1.48, "spin_orbit_coupling_included": true, "bare_ionisation_energy_eV": 6.91, "bare_electron_affinity_eV": 5.02}, "fit": "2 cells of InS(010) on 2 of KPrTe₂(0001), with [100] along [11-20], in 37.1 Å² and 64 atoms; the film is strained by +3.1% and +1.3% in the plane and −0.9% along its normal", "values": {"valence_offset_eV": -2.14, "conduction_offset_eV": -1.85, "work_of_separation_J_per_m2": 0.29, "shortest_distance_across_A": 3.25, "interface_dipole_eV": 2.48, "alignment": "a broken gap (type III), with the lower conduction edge in InS and the higher valence edge in KPrTe₂"}, "standard_errors": {"valence_offset_eV": 0.2, "conduction_offset_eV": 0.2, "interface_dipole_eV": 0.2}, "definitions": {"valence_offset_eV": "The film's valence edge less the substrate's.", "conduction_offset_eV": "The film's conduction edge less the substrate's.", "work_of_separation_J_per_m2": "The energy to part the interface into two relaxed slabs, with the film still strained.", "shortest_distance_across_A": "The shortest distance between an atom of the substrate and one of the film.", "interface_dipole_eV": "How far joining raises the film's levels against the substrate's, from where a common vacuum level puts them.", "standard_errors": "Rough allowances for tied endings, a field in a slab, charge in r²SCAN's bands or a semimetal's gap on the k-mesh. They aren't statistical, and leave out the method's own error."}, "search": ["the learned potential PET-MAD, with D3's dispersion, relaxed 32 placings, and has a work of separation of 0.49 J/m² for this one", "KPrTe₂(0001) is made neutral by a partly filled outer plane, and ends, before relaxing and in 2 cells of its face, in K, Te₂ at 2.3 Å", "InS ends, before relaxing and in one cell of its face, in S, In at 0.4 Å, In at 2.9 Å", "the potential has no spin, and was given La in place of Pr"], "other_endings": [], "bonding": "shortest distance across 3.25 Å (S–K, the film's atom first); contacts within 1.17 times their covalent radii and 0.7 Å of both atoms' shortest: S–K 5.4 per nm² at 3.25–3.38 Å", "structure": {"cell_A": [[-2.313, 4.006, 0.0], [-6.939, -4.006, 0.0], [0.0, 0.0, 64.8]], "symbols": "K Te Te Pr Pr Te Te K K Te Te Pr Pr Te Te K K Te Te Pr Pr Te Te K S In In S S In In S S In In S S In In S S In In S S In In S S In In S S In In S S In In S S In In S", "substrate_atoms": 24, "positions_from_the_learned_potential_A": [[-4.65, -0.02, 6.52], [-6.96, -1.35, 8.46], [-4.61, 2.68, 8.44], [-2.3, 1.34, 10.25], [-6.96, 1.32, 10.26], [-4.63, -0.0, 12.06], [-2.31, 4.01, 12.06], [-4.63, 2.67, 14.33], [-6.94, -1.34, 14.33], [-6.94, 1.34, 16.61], [-2.31, 1.34, 16.61], [-9.25, -0.0, 18.39], [-4.63, -0.0, 18.39], [-4.63, 2.67, 20.18], [-6.94, -1.34, 20.18], [-2.31, 1.34, 22.45], [-6.94, 1.34, 22.45], [-4.63, 0.0, 24.73], [-9.25, 0.0, 24.73], [-6.95, -1.35, 26.57], [-4.61, 2.67, 26.54], [-2.31, 1.34, 28.28], [-6.94, 1.33, 28.3], [-4.59, 0.01, 30.45], [-4.59, 1.0, 58.28], [-2.37, 1.14, 57.27], [-1.64, -0.08, 54.88], [-4.9, 1.57, 54.55], [-2.01, 0.57, 52.48], [-4.54, 0.93, 52.11], [-5.1, 1.98, 49.58], [-1.84, 0.35, 49.23], [-4.73, 1.35, 47.17], [-2.21, 0.98, 46.82], [-1.64, -0.07, 44.28], [-4.9, 1.57, 43.92], [-2.01, 0.57, 41.87], [-4.54, 0.93, 41.51], [-5.1, 1.98, 38.98], [-1.84, 0.35, 38.62], [-4.74, 1.36, 36.49], [-2.21, 1.0, 36.24], [-1.44, -0.22, 33.86], [-5.26, 2.23, 32.67], [-8.06, -1.01, 58.28], [-5.84, -0.86, 57.27], [-5.11, -2.08, 54.88], [-8.37, -0.44, 54.55], [-5.48, -1.44, 52.48], [-8.01, -1.07, 52.11], [-8.57, -0.02, 49.58], [-5.31, -1.66, 49.23], [-8.2, -0.66, 47.17], [-5.68, -1.02, 46.82], [-5.11, -2.07, 44.28], [-8.37, -0.43, 43.92], [-5.48, -1.44, 41.87], [-8.01, -1.07, 41.51], [-8.57, -0.02, 38.98], [-5.31, -1.66, 38.62], [-8.21, -0.64, 36.52], [-5.69, -1.0, 36.26], [-5.01, -2.35, 33.94], [-8.49, -0.14, 32.77]], "relaxed_positions_A": [[-4.65, -0.02, 6.52], [-6.96, -1.35, 8.46], [-4.61, 2.68, 8.44], [-2.3, 1.34, 10.25], [-6.96, 1.32, 10.26], [-4.63, 0.0, 12.06], [-2.31, 4.01, 12.06], [-4.63, 2.67, 14.33], [-6.94, -1.34, 14.33], [-6.94, 1.34, 16.61], [-2.31, 1.34, 16.61], [-9.25, 0.0, 18.39], [-4.63, 0.0, 18.39], [-4.63, 2.67, 20.18], [-6.94, -1.34, 20.18], [-2.31, 1.34, 22.45], [-6.94, 1.34, 22.45], [-4.63, 0.0, 24.73], [-9.25, 0.0, 24.73], [-6.95, -1.35, 26.53], [-4.61, 2.68, 26.54], [-2.29, 1.35, 28.31], [-6.96, 1.31, 28.29], [-4.59, -0.01, 30.34], [-4.6, 1.0, 58.24], [-2.38, 1.15, 57.23], [-1.65, -0.07, 54.84], [-4.91, 1.57, 54.51], [-2.02, 0.57, 52.44], [-4.55, 0.94, 52.08], [-5.11, 1.99, 49.55], [-1.85, 0.35, 49.19], [-4.74, 1.36, 47.14], [-2.22, 0.99, 46.78], [-1.66, -0.06, 44.25], [-4.91, 1.58, 43.89], [-2.02, 0.57, 41.84], [-4.55, 0.94, 41.48], [-5.11, 1.99, 38.95], [-1.85, 0.35, 38.59], [-4.75, 1.36, 36.49], [-2.21, 0.99, 36.19], [-1.47, -0.18, 33.78], [-5.24, 2.18, 32.65], [-8.07, -1.0, 58.24], [-5.85, -0.85, 57.23], [-5.12, -2.07, 54.84], [-8.38, -0.43, 54.51], [-5.49, -1.43, 52.44], [-8.02, -1.06, 52.08], [-8.58, -0.01, 49.55], [-5.32, -1.65, 49.19], [-8.21, -0.65, 47.14], [-5.69, -1.01, 46.78], [-5.13, -2.06, 44.25], [-8.38, -0.43, 43.89], [-5.49, -1.43, 41.84], [-8.02, -1.06, 41.48], [-8.58, -0.01, 38.95], [-5.32, -1.65, 38.59], [-8.22, -0.64, 36.51], [-5.7, -1.0, 36.21], [-5.03, -2.3, 33.86], [-8.51, -0.11, 32.74]], "largest_force_eV_per_A": 0.021}, "notes_on_the_results": {"warnings": ["KPrTe₂'s bare levels, and so the dipole, are those of its partly filled plane, and may be far from a real surface's. So may the line-up, where the crystals hardly bond.", "In r²SCAN's narrower gaps the two crystals' bands overlap, so charge that passes between them may make the offsets too small."]}, "run_times": ["structure search with the learned potential PET-MAD and D3 (64 atoms): 127 s on 16 vCPUs (AMD EPYC).", "r²SCAN+rVV10 potentials and edges of a bulk crystal in our DFT code, 2 runs (4 to 8 atoms): 7 to 10 s each on 16 vCPUs (Intel Xeon).", "HSE06 band edges of a bulk crystal in our DFT code (4 atoms): 36 s on 16 vCPUs (AMD EPYC).", "HSE06 band edges of a bulk crystal in our DFT code (8 atoms): 8 s on 16 vCPUs (AMD EPYC).", "r²SCAN+rVV10 relaxation of a slab in our DFT code, 3 runs (24 to 64 atoms): 44 to 219 s each on 16 vCPUs (AMD EPYC).", "r²SCAN+rVV10 single point of a slab in our DFT code, 3 runs (24 to 64 atoms): 35 to 186 s each on 16 vCPUs (AMD EPYC)."]}